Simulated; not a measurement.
{"material": "P-4m2 AlInAs₂(100) [zincblende (110)] on R-3m Ba₂NF(10-14)", "family": "junctions of semiconductors and insulators", "design": {"substrate": "Ba2NF", "film": "AlInAs2", "fit": 1}, "method": "One abrupt interface between two stoichiometric slabs in vacuum, at 0 K, with the film strained to the substrate. Indices are on the axes of each space group's standard setting. Each crystal was relaxed beforehand in r²SCAN+rVV10 in VASP. The learned potential PET-MAD ranked its faces and endings, and with D3 chose the arrangement, and but for magnetic metals and some other magnets set the film's thinning and inner displacements and each slab's far face, which DFT holds as they are. r²SCAN+rVV10 in our DFT code (PAW, 480 eV, dipole correction) relaxed up to 6 Å on each side of the interface, and the same atoms of each slab alone, for up to three pairs of endings. The values are those of the pair with the highest work of separation less the cost of its two cuts, which is the potential's less what the bare slabs gain in DFT. Band edges are those of the unstrained bulk crystals in HSE06, plus any spin–orbit shift from r²SCAN in VASP, lined up by the atoms' potentials in each slab's middle, and followed to the interface along any field there.", "check_against_measurements": {"summary": "The valence offsets were compared with published measurements on 103 pairs, whatever face was measured, and the conduction offsets on 40, many of them derived from measured gaps. They were 0.91 and 0.93 eV off (root mean square). Half of the valence offsets were within 0.38 eV, but 19 missed by over 1 eV, and the worst by 3.9 eV. Sorted afterwards, those with a face that is said to be made neutral by a partly filled plane, or with a warning of a field, did no better than predicting no change, and those with a gap of over 6 eV were about 1.2 eV off. The work and the dipole are unchecked. About a fifth of the library was added after this comparison: most of its magnets, ordered alloys and semimetals, every crystal of over 24 atoms, and those with Pr, Nd or a noble gas.", "properties": {"valence offset": {"bar": "missed, with a mean error in a change of 0.92 eV, against a bar of 0.35 and 1.76 for predicting no change", "least_change_taken_as_resolved": "0.95 eV"}, "conduction offset": {"bar": "missed, with a mean error in a change of 0.70 eV, against a bar of 0.35 and 1.42 for predicting no change", "least_change_taken_as_resolved": "0.95 eV"}}}, "known_limit": "Our DFT code often warns that a k-mesh, which is shifted off Γ, lacks the crystal's symmetry. For 107 bulk crystals with that warning, the HSE06 gaps were within 0.1 eV of VASP's. Its effect on the slabs is untested.", "warnings": ["Under this face, AlInAs₂'s ordered cell has planes with unlike shares of In and Al, where a random alloy's are alike. So its bare levels and the values belong to this ordering and ending, and needn't be the alloy's.", "AlInAs₂ is a small ordered cell, which stands for a crystal whose mixed atoms are usually disordered. Its gap and band edges may differ from a random one's by a few tenths of an eV.", "Nothing tests how far the two crystals would react in time, or whether this interface could be grown. Other faces, endings or oxygen contents can give very different values."], "substrate": {"formula": "Ba2NF", "space_group": "R-3m", "lattice_lengths_A": [3.977, 3.977, 19.709], "face": "(10-14)", "cells_in_the_ending": 1, "outer_planes_before_relaxing": "Ba₂NF, Ba₂NF at 2.9 Å", "on_the_relaxed_bare_face": "each element's outermost atom lies at a depth of 0.0 Å for Ba, 0.2 Å for F and 0.3 Å for N", "hse06_gap_eV": 1.84, "r2scan_rvv10_gap_without_spin_orbit_coupling_eV": 1.1, "spin_orbit_coupling_included": true, "bare_ionisation_energy_eV": 2.83, "bare_electron_affinity_eV": 0.99}, "film": {"formula": "AlInAs2", "space_group": "P-4m2", "lattice_lengths_A": [4.14, 4.14, 5.898], "face": "(100)", "cells_in_the_ending": 1, "outer_planes_before_relaxing": "InAs, AlAs at 2.1 Å", "on_the_relaxed_bare_face": "each element's outermost atom lies at a depth of 0.0 Å for As, 0.7 Å for In and 2.2 Å for Al", "note": "The lattice lengths are the unstrained crystal's, and the bare levels the strained film's.", "hse06_gap_eV": 1.4, "r2scan_rvv10_gap_without_spin_orbit_coupling_eV": 1.22, "spin_orbit_coupling_included": true, "bare_ionisation_energy_eV": 5.28, "bare_electron_affinity_eV": 3.88}, "fit": "4 cells of AlInAs₂(100) on 3 of Ba₂NF(10-14), with [010] along [20-2-1], in 95.6 Å² and 192 atoms; the film is strained by +1.1% and −3.2% in the plane and +0.4% along its normal", "values": {"valence_offset_eV": 0.2, "conduction_offset_eV": -0.24, "work_of_separation_J_per_m2": 0.84, "shortest_distance_across_A": 2.17, "interface_dipole_eV": 2.65, "alignment": "straddling (type I), with the lower conduction edge in AlInAs₂ and the higher valence edge in AlInAs₂"}, "standard_errors": {"valence_offset_eV": 0.34, "conduction_offset_eV": 0.34, "interface_dipole_eV": 0.28, "shortest_distance_across_A": 0.18}, "definitions": {"valence_offset_eV": "The film's valence edge less the substrate's.", "conduction_offset_eV": "The film's conduction edge less the substrate's.", "work_of_separation_J_per_m2": "The energy to part the interface into two relaxed slabs, with the film still strained.", "shortest_distance_across_A": "The shortest distance between an atom of the substrate and one of the film.", "interface_dipole_eV": "How far joining raises the film's levels against the substrate's, from where a common vacuum level puts them.", "standard_errors": "Rough allowances for tied endings, a field in a slab, charge in r²SCAN's bands or a semimetal's gap on the k-mesh. They aren't statistical, and leave out the method's own error."}, "search": ["the learned potential PET-MAD, with D3's dispersion, relaxed 32 placings of 2 pairs of endings, and has a work of separation of 0.88 J/m² for this one", "Ba₂NF ends, before relaxing and in one cell of its face, in Ba₂NF, Ba₂NF at 2.9 Å", "AlInAs₂ ends, before relaxing and in one cell of its face, in InAs, AlAs at 2.1 Å", "AlInAs₂'s indices are on its ordered cell's axes, and its (100) is the (110) face of its parent zincblende"], "other_endings": ["in the same DFT with AlInAs₂ ending in AlAs, InAs at 2.1 Å, which ranks 0.01 J/m² behind: valence offset −0.47 eV, conduction offset −0.92 eV, dipole +2.09 eV and work of separation 0.83 J/m², with a bare ionisation energy of 5.39 eV for AlInAs₂ and Al–N nearest across (its joined cell's furthest atom, of Al, moved 0.83 Å)", "another pair of endings ties with the first, in this ranking or in the potential's alone, so its values could have come first"], "bonding": "shortest distance across 2.17 Å (In–N, the film's atom first); contacts within 1.17 times their covalent radii and 0.7 Å of both atoms' shortest: In–N 2.1 per nm² at 2.17–2.18 Å, As–Ba 6.3 per nm² at 3.09–3.61 Å, In–Ba 1.0 per nm² at 4.17 Å", "structure": {"cell_A": [[0.0, 8.015, 0.0], [-11.93, 0.0, 0.0], [0.0, 0.0, 60.48]], "symbols": "Ba N F Ba Ba N F Ba Ba N F Ba Ba N F Ba Ba N F Ba Ba N F Ba Ba N F Ba Ba N F Ba Ba N F Ba Ba N F Ba Ba N F Ba Ba N F Ba Ba N F Ba Ba N F Ba Ba N F Ba Ba N F Ba Ba N F Ba Ba N F Ba Ba N F Ba Ba N F Ba Ba N F Ba Ba N F Ba Ba N F Ba Ba N F Ba Al As In As Al As In As Al As In As Al As In As Al As In As Al As In As Al As In As Al As In As Al As In As Al As In As Al As In As Al As In As Al As In As Al As In As Al As In As Al As In As Al As In As Al As In As Al As In As Al As In As Al As In As Al As In As Al As In As Al As In As", "substrate_atoms": 96, "positions_from_the_learned_potential_A": [[-7.95, 0.51, 7.2], [-5.96, 2.2, 7.55], [-5.95, 6.34, 7.39], [-3.98, 4.15, 7.43], [-5.97, 2.36, 10.1], [-3.98, 4.27, 10.12], [-3.97, 0.23, 10.0], [-5.97, 6.12, 10.22], [-7.95, 4.28, 12.92], [-5.97, 6.17, 13.0], [-5.97, 2.16, 13.0], [-3.98, 0.04, 13.08], [-5.97, 6.25, 15.74], [-3.98, 0.12, 15.82], [-3.98, 4.13, 15.82], [-5.97, 2.01, 15.9], [-7.95, 0.21, 18.56], [-5.97, 2.1, 18.64], [-5.97, 6.1, 18.64], [-3.98, 3.98, 18.72], [-5.97, 2.18, 21.39], [-3.98, 4.07, 21.47], [-3.98, 0.06, 21.47], [-5.97, 5.96, 21.55], [-7.93, 4.1, 24.18], [-6.0, 6.13, 24.5], [-5.99, 1.93, 24.49], [-3.83, 7.83, 24.76], [-5.99, 5.76, 27.2], [-8.27, 7.87, 27.71], [-7.96, 3.79, 26.93], [-6.11, 1.65, 27.31], [-3.97, 0.51, 7.2], [-1.98, 2.2, 7.55], [-1.98, 6.34, 7.39], [-0.01, 4.15, 7.43], [-1.99, 2.36, 10.1], [-0.0, 4.27, 10.12], [-11.93, 0.23, 10.0], [-1.99, 6.12, 10.22], [-3.98, 4.28, 12.92], [-1.99, 6.17, 13.0], [-1.99, 2.16, 13.0], [-0.0, 0.04, 13.08], [-1.99, 6.25, 15.74], [-0.0, 0.12, 15.82], [-0.0, 4.13, 15.82], [-1.99, 2.01, 15.9], [-3.98, 0.21, 18.56], [-1.99, 2.1, 18.64], [-1.99, 6.1, 18.64], [-0.0, 3.98, 18.72], [-1.99, 2.18, 21.39], [-0.0, 4.07, 21.47], [-0.0, 0.06, 21.47], [-1.99, 5.96, 21.55], [-3.93, 4.12, 24.26], [-2.01, 5.97, 24.24], [-2.05, 2.0, 24.23], [-0.08, 7.87, 24.31], [-1.65, 6.17, 27.46], [-3.83, 7.87, 27.55], [-4.25, 3.63, 26.9], [-1.82, 1.85, 27.71], [-11.93, 0.51, 7.2], [-9.94, 2.2, 7.55], [-9.93, 6.34, 7.39], [-7.96, 4.15, 7.43], [-9.95, 2.36, 10.1], [-7.95, 4.27, 10.12], [-7.95, 0.23, 10.0], [-9.94, 6.12, 10.22], [-11.93, 4.28, 12.92], [-9.94, 6.17, 13.0], [-9.94, 2.16, 13.0], [-7.95, 0.04, 13.08], [-9.94, 6.25, 15.74], [-7.95, 0.12, 15.82], [-7.95, 4.13, 15.82], [-9.94, 2.01, 15.9], [-11.93, 0.21, 18.56], [-9.94, 2.1, 18.64], [-9.94, 6.1, 18.64], [-7.95, 3.98, 18.72], [-9.94, 2.18, 21.39], [-7.95, 4.07, 21.47], [-7.95, 0.06, 21.47], [-9.94, 5.96, 21.55], [-0.07, 4.12, 24.19], [-9.83, 6.01, 24.3], [-9.88, 2.01, 24.35], [-7.95, 7.82, 24.38], [-9.96, 5.9, 27.0], [-0.23, 0.13, 26.79], [-0.11, 3.86, 26.87], [-10.16, 1.76, 27.09], [-6.87, 5.88, 52.51], [-7.99, 3.88, 53.28], [-9.41, 3.88, 51.04], [-5.11, 5.88, 50.84], [-6.48, 5.88, 48.8], [-7.89, 3.88, 48.86], [-9.44, 3.88, 46.75], [-5.13, 5.88, 46.75], [-6.46, 5.88, 44.67], [-7.86, 3.87, 44.67], [-9.44, 3.88, 42.6], [-5.13, 5.88, 42.6], [-6.46, 5.88, 40.52], [-7.86, 3.87, 40.52], [-9.44, 3.88, 38.44], [-5.13, 5.88, 38.44], [-6.46, 5.88, 36.37], [-7.86, 3.87, 36.36], [-9.53, 3.87, 34.36], [-5.05, 5.89, 34.37], [-6.49, 5.92, 32.42], [-7.85, 3.88, 32.36], [-9.81, 3.88, 30.7], [-5.39, 5.78, 30.3], [-0.91, 5.88, 52.51], [-2.02, 3.88, 53.28], [-3.44, 3.88, 51.04], [-11.07, 5.88, 50.84], [-0.52, 5.88, 48.8], [-1.92, 3.88, 48.86], [-3.48, 3.88, 46.75], [-11.09, 5.88, 46.75], [-0.5, 5.88, 44.67], [-1.89, 3.87, 44.67], [-3.48, 3.88, 42.6], [-11.09, 5.88, 42.6], [-0.5, 5.88, 40.52], [-1.89, 3.87, 40.52], [-3.48, 3.88, 38.44], [-11.09, 5.88, 38.44], [-0.5, 5.88, 36.37], [-1.89, 3.87, 36.36], [-3.41, 3.87, 34.28], [-11.13, 5.92, 34.28], [-0.42, 6.04, 32.12], [-1.66, 3.88, 32.2], [-3.8, 3.91, 30.84], [-11.03, 6.02, 30.04], [-6.87, 1.88, 52.51], [-7.99, 7.88, 53.28], [-9.41, 7.88, 51.04], [-5.11, 1.87, 50.84], [-6.48, 1.88, 48.8], [-7.89, 7.89, 48.86], [-9.44, 7.88, 46.75], [-5.13, 1.87, 46.75], [-6.46, 1.87, 44.67], [-7.86, 7.88, 44.67], [-9.44, 7.88, 42.6], [-5.13, 1.87, 42.6], [-6.46, 1.87, 40.52], [-7.86, 7.88, 40.52], [-9.44, 7.88, 38.44], [-5.13, 1.87, 38.44], [-6.46, 1.87, 36.37], [-7.86, 7.88, 36.36], [-9.44, 7.88, 34.26], [-5.06, 1.85, 34.35], [-6.48, 1.84, 32.38], [-7.88, 7.89, 32.16], [-9.0, 7.85, 29.74], [-5.32, 1.97, 30.28], [-0.91, 1.88, 52.51], [-2.02, 7.88, 53.28], [-3.44, 7.88, 51.04], [-11.07, 1.87, 50.84], [-0.52, 1.88, 48.8], [-1.92, 7.89, 48.86], [-3.48, 7.88, 46.75], [-11.09, 1.87, 46.75], [-0.5, 1.87, 44.67], [-1.89, 7.88, 44.67], [-3.48, 7.88, 42.6], [-11.09, 1.87, 42.6], [-0.5, 1.87, 40.52], [-1.89, 7.88, 40.52], [-3.48, 7.88, 38.44], [-11.09, 1.87, 38.44], [-0.5, 1.87, 36.37], [-1.89, 7.88, 36.36], [-3.36, 7.88, 34.16], [-11.13, 1.83, 34.29], [-0.43, 1.71, 32.14], [-2.02, 7.88, 31.86], [-3.97, 7.85, 29.72], [-11.02, 1.72, 30.1]], "relaxed_positions_A": [[-7.95, 0.51, 7.2], [-5.96, 2.2, 7.55], [-5.95, 6.34, 7.39], [-3.98, 4.15, 7.43], [-5.97, 2.36, 10.1], [-3.98, 4.27, 10.12], [-3.97, 0.23, 10.0], [-5.97, 6.12, 10.22], [-7.95, 4.28, 12.92], [-5.97, 6.17, 13.0], [-5.97, 2.16, 13.0], [-3.98, 0.04, 13.08], [-5.97, 6.25, 15.74], [-3.98, 0.12, 15.82], [-3.98, 4.13, 15.82], [-5.97, 2.01, 15.9], [-7.95, 0.21, 18.56], [-5.97, 2.1, 18.64], [-5.97, 6.1, 18.64], [-3.98, 3.98, 18.72], [-5.97, 2.18, 21.39], [-3.98, 4.07, 21.47], [-3.98, 0.06, 21.47], [-5.97, 5.96, 21.55], [-7.92, 4.09, 24.18], [-6.01, 6.15, 24.49], [-5.99, 1.93, 24.5], [-3.82, 7.85, 24.75], [-5.97, 5.78, 27.18], [-8.26, 7.91, 27.7], [-7.96, 3.8, 26.9], [-6.12, 1.65, 27.3], [-3.97, 0.51, 7.2], [-1.98, 2.2, 7.55], [-1.98, 6.34, 7.39], [-0.01, 4.15, 7.43], [-1.99, 2.36, 10.1], [-0.0, 4.27, 10.12], [-11.93, 0.23, 10.0], [-1.99, 6.12, 10.22], [-3.98, 4.28, 12.92], [-1.99, 6.17, 13.0], [-1.99, 2.16, 13.0], [0.0, 0.04, 13.08], [-1.99, 6.25, 15.74], [0.0, 0.12, 15.82], [0.0, 4.13, 15.82], [-1.99, 2.01, 15.9], [-3.98, 0.21, 18.56], [-1.99, 2.1, 18.64], [-1.99, 6.1, 18.64], [0.0, 3.98, 18.72], [-1.99, 2.18, 21.39], [0.0, 4.07, 21.47], [0.0, 0.06, 21.47], [-1.99, 5.96, 21.55], [-3.93, 4.12, 24.27], [-2.02, 5.97, 24.24], [-2.06, 2.01, 24.23], [-0.08, 7.9, 24.29], [-1.64, 6.18, 27.47], [-3.81, 7.88, 27.54], [-4.27, 3.64, 26.89], [-1.82, 1.86, 27.72], [-11.93, 0.51, 7.2], [-9.94, 2.2, 7.55], [-9.93, 6.34, 7.39], [-7.96, 4.15, 7.43], [-9.95, 2.36, 10.1], [-7.95, 4.27, 10.12], [-7.95, 0.23, 10.0], [-9.94, 6.12, 10.22], [-11.93, 4.28, 12.92], [-9.94, 6.17, 13.0], [-9.94, 2.16, 13.0], [-7.95, 0.04, 13.08], [-9.94, 6.25, 15.74], [-7.95, 0.12, 15.82], [-7.95, 4.13, 15.82], [-9.94, 2.01, 15.9], [-11.93, 0.21, 18.56], [-9.94, 2.1, 18.64], [-9.94, 6.1, 18.64], [-7.95, 3.98, 18.72], [-9.94, 2.18, 21.39], [-7.95, 4.07, 21.47], [-7.95, 0.06, 21.47], [-9.94, 5.96, 21.55], [-0.07, 4.12, 24.2], [-9.82, 6.02, 24.3], [-9.89, 2.02, 24.34], [-7.94, 7.85, 24.35], [-9.94, 5.92, 26.99], [-0.19, 0.14, 26.78], [-0.12, 3.87, 26.85], [-10.14, 1.79, 27.09], [-6.88, 5.89, 52.51], [-7.99, 3.88, 53.28], [-9.41, 3.88, 51.04], [-5.11, 5.89, 50.84], [-6.49, 5.89, 48.8], [-7.89, 3.89, 48.86], [-9.45, 3.88, 46.75], [-5.14, 5.89, 46.75], [-6.47, 5.88, 44.68], [-7.86, 3.88, 44.67], [-9.45, 3.88, 42.6], [-5.14, 5.89, 42.6], [-6.47, 5.88, 40.52], [-7.86, 3.88, 40.52], [-9.45, 3.88, 38.44], [-5.14, 5.89, 38.44], [-6.47, 5.88, 36.37], [-7.86, 3.88, 36.37], [-9.52, 3.88, 34.34], [-5.05, 5.9, 34.37], [-6.49, 5.93, 32.41], [-7.84, 3.88, 32.34], [-9.82, 3.89, 30.69], [-5.41, 5.78, 30.28], [-0.91, 5.89, 52.51], [-2.03, 3.88, 53.28], [-3.45, 3.88, 51.04], [-11.08, 5.89, 50.84], [-0.52, 5.89, 48.8], [-1.93, 3.89, 48.86], [-3.48, 3.88, 46.75], [-11.1, 5.89, 46.75], [-0.5, 5.88, 44.68], [-1.9, 3.88, 44.67], [-3.48, 3.88, 42.6], [-11.1, 5.89, 42.6], [-0.5, 5.88, 40.52], [-1.9, 3.88, 40.52], [-3.48, 3.88, 38.44], [-11.1, 5.89, 38.44], [-0.5, 5.88, 36.37], [-1.9, 3.88, 36.37], [-3.41, 3.88, 34.26], [-11.14, 5.92, 34.28], [-0.42, 6.04, 32.11], [-1.67, 3.89, 32.18], [-3.78, 3.92, 30.77], [-11.03, 6.04, 30.03], [-6.88, 1.88, 52.51], [-7.99, 7.89, 53.28], [-9.41, 7.89, 51.04], [-5.11, 1.88, 50.84], [-6.49, 1.88, 48.8], [-7.89, 7.89, 48.86], [-9.45, 7.89, 46.75], [-5.14, 1.88, 46.75], [-6.47, 1.88, 44.68], [-7.86, 7.89, 44.67], [-9.45, 7.89, 42.6], [-5.14, 1.88, 42.6], [-6.47, 1.88, 40.52], [-7.86, 7.89, 40.52], [-9.45, 7.89, 38.44], [-5.14, 1.88, 38.44], [-6.47, 1.88, 36.37], [-7.86, 7.89, 36.37], [-9.45, 7.89, 34.26], [-5.06, 1.86, 34.36], [-6.48, 1.84, 32.38], [-7.89, 7.89, 32.16], [-9.0, 7.87, 29.74], [-5.32, 1.98, 30.27], [-0.91, 1.88, 52.51], [-2.03, 7.89, 53.28], [-3.45, 7.89, 51.04], [-11.08, 1.88, 50.84], [-0.52, 1.88, 48.8], [-1.93, 7.89, 48.86], [-3.48, 7.89, 46.75], [-11.1, 1.88, 46.75], [-0.5, 1.88, 44.68], [-1.9, 7.89, 44.67], [-3.48, 7.89, 42.6], [-11.1, 1.88, 42.6], [-0.5, 1.88, 40.52], [-1.9, 7.89, 40.52], [-3.48, 7.89, 38.44], [-11.1, 1.88, 38.44], [-0.5, 1.88, 36.37], [-1.9, 7.89, 36.37], [-3.37, 7.89, 34.16], [-11.14, 1.84, 34.29], [-0.44, 1.72, 32.14], [-2.03, 7.88, 31.85], [-3.99, 7.85, 29.71], [-11.03, 1.71, 30.1]], "largest_force_eV_per_A": 0.042}, "run_times": ["structure search with the learned potential PET-MAD and D3 (192 atoms): 355 s on 16 vCPUs (AMD EPYC).", "r²SCAN+rVV10 potentials and edges of a bulk crystal in our DFT code, 2 runs (4 atoms): 4 to 5 s each on 16 vCPUs (AMD EPYC).", "HSE06 band edges of a bulk crystal in our DFT code, 2 runs (4 atoms): 5 to 7 s each on 16 vCPUs (AMD EPYC).", "r²SCAN+rVV10 relaxation of a slab in our DFT code, 5 runs (96 to 192 atoms): 50 to 697 s each on 16 vCPUs (AMD EPYC).", "r²SCAN+rVV10 single point of a slab in our DFT code, 5 runs (96 to 192 atoms): 90 to 462 s each on 16 vCPUs (AMD EPYC)."]}